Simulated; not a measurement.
{"material": "Fd-3m ZrMo₂(100) on P6₃mc MgTe(11-20)", "family": "metals on semiconductors and insulators", "design": {"substrate": "MgTe", "film": "ZrMo2", "fit": 1}, "method": "One abrupt interface between two stoichiometric slabs in vacuum, at 0 K, with the film strained to the substrate. Indices are on the axes of each space group's standard setting. Each crystal was relaxed beforehand in r²SCAN+rVV10 in VASP. The learned potential PET-MAD ranked its faces and endings, and with D3 chose the arrangement, and but for magnetic metals and some other magnets set the film's thinning and inner displacements and each slab's far face, which DFT holds as they are. r²SCAN+rVV10 in our DFT code (PAW, 480 eV, dipole correction) relaxed up to 6 Å on each side of the interface, and the same atoms of each slab alone, for up to three pairs of endings. The values are those of the pair with the highest work of separation less the cost of its two cuts, which is the potential's less what the bare slabs gain in DFT. Band edges are those of the unstrained bulk crystals in HSE06, plus any spin–orbit shift from r²SCAN in VASP, lined up by the atoms' potentials in each slab's middle, and followed to the interface along any field there.", "check_against_measurements": {"summary": "The barriers were compared with published measurements on 249 pairs, whatever face was measured and with a pair's two barriers related by its measured gap, and were 0.45 eV off for electrons and 0.53 for holes (root mean square), with the largest misses on wide gaps. Their differences between two substrates under one metal beat predicting none, though for electrons only narrowly without the gaps of over 5 eV, but those between two metals on one substrate didn't: they were 0.44 eV off against 0.38, though 70% of those measured at 0.2 eV or more had the right sign. The works were compared with those of 62 pairs, mostly from liquid drops on ceramics or glass and then raised by 28% (the median by which the solid metals' calculated surface energies exceed their liquids' measured surface tensions), and were 0.76 J/m² too high on average, most of all on nitrides, SiC and diamond, and their differences were worse than predicting none (1.04 against 0.54 J/m²). The dipole is unchecked. Where two metals' barriers were calculated to differ by 0.65 eV or more, the measured difference was typically a third of that, so a ranking of metals is the calculation's, and may not hold in real contacts. The 25 electron barriers that were calculated at 0.6 eV or less, with 1.5 eV or more for holes, were 0.5 eV too low on average. About a fifth of the library was added after this comparison: most of its magnets, ordered alloys and semimetals, every crystal of over 24 atoms, and those with Pr, Nd or a noble gas. Eleven electron barriers with those metals, seven of them Cr's, were then 0.77 eV off, or 0.43 without Cr on BN, which was 2.2 eV too low. Three more were stopped unfinished.", "properties": {"electron barrier": {"bar": "missed, with an error in a change of substrate of 0.63 eV, against a bar of 0.40 and 1.31 for predicting no change", "least_change_taken_as_resolved": "0.65 eV"}, "hole barrier": {"bar": "missed, with an error in a change of substrate of 0.80 eV, against a bar of 0.40 and 1.71 for predicting no change", "least_change_taken_as_resolved": "0.8 eV"}}, "failed": {"a barrier's change between two metals on one substrate": "an error of 0.44 eV, against a bar of 0.40 and 0.38 for predicting no change", "work of separation": "an error in a change of 1.04 J/m², against a bar of 0.45 and 0.54 for predicting no change"}}, "known_limit": "Against measurements of liquid metals on crystals with a gap, this method's works of separation did worse than predicting no change. They are those of ideal, clean faces, and can be many times the measured ones, above all on diamond, SiC and nitrides.", "warnings": ["Nothing tests how far the two crystals would react in time, or whether this interface could be grown. Other faces, endings or oxygen contents can give very different values."], "caution": "Some of these results are doubtful; see the notes after them.", "substrate": {"formula": "MgTe", "space_group": "P6_3mc", "lattice_lengths_A": [4.554, 4.554, 7.436], "face": "(11-20)", "cells_in_the_ending": 1, "outer_planes_before_relaxing": "Mg₂Te₂, Mg₂Te₂ at 2.3 Å", "on_the_relaxed_bare_face": "each element's outermost atom lies at a depth of 0.0 Å for Te and 0.7 Å for Mg", "hse06_gap_eV": 3.11, "r2scan_rvv10_gap_without_spin_orbit_coupling_eV": 3.15, "spin_orbit_coupling_included": true, "bare_ionisation_energy_eV": 6.21, "bare_electron_affinity_eV": 3.1}, "film": {"formula": "ZrMo2", "space_group": "Fd-3m", "lattice_lengths_A": [7.587, 7.587, 7.587], "face": "(100)", "cells_in_the_ending": 1, "outer_planes_before_relaxing": "Zr, Mo₂ at 0.9 Å, Zr at 1.9 Å, Mo₂ at 2.8 Å", "on_the_relaxed_bare_face": "each element's outermost atom lies at a depth of 0.0 Å for Zr and 0.7 Å for Mo", "note": "The lattice lengths are the unstrained crystal's, and the bare levels the strained film's.", "bare_work_function_eV": 3.51}, "fit": "2 cells of ZrMo₂(100) on 1 of MgTe(11-20), with [010] along [0001], in 58.7 Å² and 74 atoms; the film is strained by +4.0% and −2.0% in the plane and −0.7% along its normal", "values": {"electron_barrier_eV": 0.83, "hole_barrier_eV": 2.29, "work_of_separation_J_per_m2": 1.98, "shortest_distance_across_A": 2.77, "interface_dipole_eV": -0.42}, "standard_errors": {}, "definitions": {"electron_barrier_eV": "The substrate's conduction edge less the Fermi level.", "hole_barrier_eV": "The Fermi level less the substrate's valence edge.", "work_of_separation_J_per_m2": "The energy to part the interface into two relaxed slabs, with the film still strained.", "shortest_distance_across_A": "The shortest distance between an atom of the substrate and one of the film.", "interface_dipole_eV": "How far joining raises the film's levels against the substrate's, from where a common vacuum level puts them."}, "search": ["the learned potential PET-MAD, with D3's dispersion, relaxed 32 placings of 2 pairs of endings, and has a work of separation of 1.82 J/m² for this one", "MgTe ends, before relaxing and in one cell of its face, in Mg₂Te₂, Mg₂Te₂ at 2.3 Å", "ZrMo₂ ends, before relaxing and in one cell of its face, in Zr, Mo₂ at 0.9 Å, Zr at 1.9 Å, Mo₂ at 2.8 Å"], "other_endings": ["in the same DFT with ZrMo₂ ending in Mo₂, Zr at 0.9 Å, Mo₂ at 1.9 Å, Zr at 2.8 Å, which ranks 0.14 J/m² behind: electron barrier 1.35 eV, hole barrier 1.76 eV, dipole −0.52 eV and work of separation 1.85 J/m², with a bare work function of 3.94 eV for ZrMo₂ and Mo–Te nearest across (its joined cell's furthest atom, of Mg, moved 1.61 Å; less sure, for a rearranged joined cell)"], "bonding": "shortest distance across 2.77 Å (Mo–Te, the film's atom first); contacts within 1.17 times their covalent radii and 0.7 Å of both atoms' shortest: Mo–Te 6.8 per nm² at 2.77–2.83 Å, Mo–Mg 6.8 per nm² at 2.87–3.00 Å, Zr–Te 6.8 per nm² at 3.03–3.30 Å, Zr–Mg 10.2 per nm² at 3.13–3.22 Å", "structure": {"cell_A": [[7.436, 0.0, 0.0], [0.0, 7.888, 0.0], [0.0, 0.0, 43.2]], "symbols": "Mg Mg Te Te Mg Mg Te Te Mg Mg Te Te Mg Mg Te Te Mg Mg Te Te Mg Mg Te Te Mg Mg Te Te Mg Mg Te Te Mo Mo Zr Mo Mo Zr Mo Mo Zr Mo Mo Zr Mo Mo Zr Mo Mo Zr Mo Mo Zr Mo Mo Zr Mo Mo Zr Mo Mo Zr Mo Mo Zr Mo Mo Zr Mo Mo Zr Mo Mo Zr", "substrate_atoms": 32, "positions_from_the_learned_potential_A": [[7.11, 0.87, 7.53], [3.4, 7.03, 7.53], [4.57, 1.47, 6.81], [0.86, 6.43, 6.81], [0.06, 5.28, 9.19], [3.77, 2.61, 9.2], [4.67, 5.27, 9.26], [0.95, 2.62, 9.27], [0.02, 1.31, 11.54], [3.74, 6.57, 11.54], [4.66, 1.31, 11.54], [0.95, 6.57, 11.54], [0.02, 5.26, 13.82], [3.74, 2.63, 13.82], [4.66, 5.26, 13.82], [0.95, 2.63, 13.82], [0.02, 1.31, 16.1], [3.74, 6.57, 16.1], [4.66, 1.31, 16.1], [0.95, 6.57, 16.1], [0.05, 5.23, 18.36], [3.71, 2.69, 18.3], [4.7, 5.29, 18.37], [0.94, 2.59, 18.4], [7.44, 1.14, 20.55], [3.71, 6.75, 20.47], [4.68, 1.47, 20.6], [0.97, 6.42, 20.74], [0.33, 5.39, 23.31], [4.01, 1.49, 23.31], [4.81, 6.1, 23.0], [1.09, 2.34, 22.93], [5.66, 1.41, 36.39], [0.18, 6.97, 36.39], [6.63, 4.2, 35.59], [0.11, 1.25, 34.72], [5.7, 7.15, 34.72], [4.76, 2.22, 33.74], [1.97, 1.23, 32.85], [0.12, 3.21, 32.85], [6.62, 0.25, 31.9], [3.83, 1.24, 30.96], [5.69, 3.21, 30.96], [1.04, 2.22, 30.02], [5.7, 1.23, 29.05], [0.11, 7.15, 29.06], [6.63, 4.19, 28.18], [0.14, 1.24, 27.21], [5.69, 7.16, 27.19], [4.78, 2.24, 26.27], [2.03, 1.21, 25.37], [0.07, 3.31, 25.37], [6.7, 0.29, 24.6], [1.94, 5.35, 36.39], [3.9, 3.03, 36.39], [2.91, 0.26, 35.59], [3.83, 5.19, 34.72], [1.98, 3.2, 34.72], [1.05, 6.17, 33.74], [5.69, 5.18, 32.85], [3.84, 7.16, 32.85], [2.91, 4.2, 31.9], [0.12, 5.18, 30.96], [1.97, 7.15, 30.96], [4.76, 6.17, 30.02], [1.98, 5.18, 29.06], [3.84, 3.2, 29.07], [2.91, 0.26, 28.17], [3.86, 5.19, 27.23], [1.98, 3.22, 27.22], [1.08, 6.18, 26.27], [5.81, 5.14, 25.41], [3.81, 7.29, 25.37], [2.98, 4.26, 24.63]], "relaxed_positions_A": [[7.11, 0.87, 7.53], [3.4, 7.03, 7.53], [4.57, 1.47, 6.81], [0.86, 6.43, 6.81], [0.06, 5.28, 9.19], [3.77, 2.61, 9.2], [4.67, 5.27, 9.26], [0.95, 2.62, 9.27], [0.02, 1.31, 11.54], [3.74, 6.57, 11.54], [4.66, 1.31, 11.54], [0.95, 6.57, 11.54], [0.02, 5.26, 13.82], [3.74, 2.63, 13.82], [4.66, 5.26, 13.82], [0.95, 2.63, 13.82], [0.02, 1.31, 16.1], [3.74, 6.57, 16.1], [4.66, 1.31, 16.1], [0.95, 6.57, 16.1], [0.04, 5.23, 18.38], [3.72, 2.69, 18.33], [4.69, 5.29, 18.36], [0.94, 2.59, 18.39], [7.45, 1.16, 20.61], [3.72, 6.75, 20.5], [4.69, 1.46, 20.62], [0.96, 6.44, 20.71], [0.4, 5.45, 23.35], [4.09, 1.54, 23.38], [4.77, 6.04, 23.04], [1.08, 2.31, 22.99], [5.66, 1.39, 36.43], [0.18, 6.96, 36.43], [6.63, 4.19, 35.63], [0.11, 1.23, 34.77], [5.71, 7.13, 34.77], [4.77, 2.21, 33.78], [1.97, 1.22, 32.9], [0.13, 3.2, 32.89], [6.63, 0.24, 31.94], [3.84, 1.22, 31.0], [5.7, 3.2, 31.0], [1.05, 2.21, 30.06], [5.71, 1.22, 29.12], [0.11, 7.14, 29.12], [6.63, 4.18, 28.21], [0.14, 1.23, 27.22], [5.69, 7.15, 27.2], [4.78, 2.21, 26.36], [2.07, 1.19, 25.39], [0.05, 3.29, 25.4], [6.71, 0.28, 24.64], [1.94, 5.34, 36.43], [3.9, 3.02, 36.43], [2.91, 0.24, 35.63], [3.83, 5.18, 34.77], [1.99, 3.19, 34.77], [1.05, 6.15, 33.78], [5.69, 5.16, 32.9], [3.85, 7.14, 32.89], [2.91, 4.18, 31.94], [0.12, 5.17, 31.0], [1.98, 7.14, 31.0], [4.77, 6.15, 30.06], [1.99, 5.17, 29.13], [3.83, 3.19, 29.13], [2.91, 0.24, 28.2], [3.86, 5.17, 27.23], [1.97, 3.21, 27.23], [1.07, 6.15, 26.35], [5.83, 5.13, 25.43], [3.78, 7.26, 25.38], [2.98, 4.22, 24.68]], "largest_force_eV_per_A": 0.034}, "notes_on_the_results": {"warnings": ["The joined cell has rearranged, moving an atom of Mg in MgTe by 1.2 Å, and another search could end elsewhere."]}, "run_times": ["structure search with the learned potential PET-MAD and D3 (74 atoms): 145 s on 16 vCPUs (Intel Xeon).", "r²SCAN+rVV10 potentials and edges of a bulk crystal in our DFT code (4 atoms): 13 s on 16 vCPUs (AMD EPYC).", "HSE06 band edges of a bulk crystal in our DFT code (4 atoms): 11 s on 16 vCPUs (AMD EPYC).", "r²SCAN+rVV10 relaxation of a slab in our DFT code, 5 runs (32 to 74 atoms): 40 to 291 s each on 16 vCPUs (AMD EPYC, Intel Xeon).", "r²SCAN+rVV10 single point of a slab in our DFT code, 5 runs (32 to 74 atoms): 32 to 226 s each on 16 vCPUs (AMD EPYC)."]}